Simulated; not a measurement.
{"property": "segregation of a dopant, solute or vacancy to a planar fault", "host": "SiC", "host_structure": "4H", "fault": "stacking fault (4,1) on (0 0 0 1)", "guest": "Bi on a site of Si, at a charge of +1", "series": ["Guests on sites of Si at the stacking fault (4,1) on (0 0 0 1) in 4H-SiC"], "definition": "A segregation energy is that of the cell with the guest at a site, less that with it at the reference, 10.4 Å from the fault's middle. A negative one means that the fault binds the guest. The fault's numbers are Zhdanov's, counted towards the Si face. The cell has a uniform background of opposite charge, and no free carriers. The record is for this charge alone, which needn't be the stable one. The fault is polar: in r²SCAN an electron's potential energy steps by −0.068 eV across it, as the height rises towards the cation face. So a positive guest lies 0.068 eV higher anywhere above the fault, until free carriers screen the step. Its energies are shifted to count from the crystal on the other side, with the repeated cell's own field taken out. Every method takes r²SCAN's step, so they agree more than they otherwise would. The perfect crystal has two unlike sites, and the reference is the lower, which is hexagonal. Far from the fault the cubic one lies 0.087 eV higher in r²SCAN, and that much of such a site's energy isn't the fault's doing.", "method": "r²SCAN in VASP 6.6.1, with plane waves and PAW, in a fixed periodic cell of 216 sites, in which the faults lie 23 Å apart and the guest 10.7 Å from its images. The learned potential PET-MAD, which knows no charge, relaxed 24 starts, with the guest or its neighbours pushed off each site. r²SCAN relaxed every atom, from each ideal site, shaken and without symmetry. It took the PAW files C, Si and Bi_d, and our own optimiser moved the atoms. Any Bader charges are critic2's, on VASP's grid, and any moments are within the PAW spheres. The plane waves had a cutoff of 500 eV, with Gaussian smearing of 0.01 eV, and energies are taken to zero width. The k-mesh was 2×2×1, shifted off Γ. Each final structure was run with and without spin, unless it had closed shells and a gap of over 0.4 eV, and the lower state kept. HSE06 and PBEsol repeated the main sites as single points on r²SCAN's structures, at 500 and 500 eV. The structures were scaled by 1.001 for PBEsol, which brings the pure host to that functional's own volume. HSE06 began from r²SCAN's spin, at the one k-point (¼, ¼, ¼) and with a coarser grid for the orbitals, and its energies add r²SCAN's change from those to its own mesh and grid. There is no spin–orbit coupling, and no vibration or temperature. Neighbours are listed out to 2.30 Å, or to 1.22 times the nearest one's distance if that is more. The clean fault's and the perfect crystal's values are from smaller cells, with their own meshes and cutoffs. VASP's warning BRMIX is harmless where it comes from starting a charged cell with neutral atoms' densities.", "known_errors": "No segregation energy has been checked against a measurement. Wider or longer cells moved ten guests' energies by 0.003 eV (3%) on average, and at most by 0.019. A search with about three times the starts, and harder shakes, changed one of 32 cases drawn at random by over 0.01 eV: an interstitial H, by 0.08. None of those guests had a lone pair. Any checks and tests that are quoted were made in another program, our DFT code, on like cells. On 33 cases in semiconductors, the two programs' segregation energies differed on average by 0.005 eV (2%) in r²SCAN and 0.004 (2%) in HSE06, and at most by 0.04 of 1.5 eV.", "segregation_energy_on_the_site_nearest_the_fault's_middle_eV": {"r2SCAN": 0.145, "HSE06": 0.141, "PBEsol": 0.134}, "agreement": "The methods agree on the sign. They span 0.011, or 8% of their mean size.", "lowest_site_near_the_fault": {"height_ang": -2.21, "segregation_energy_eV": {"r2SCAN": 0.07, "HSE06": 0.064, "PBEsol": 0.063}}, "sites": [{"height_ang": 0.31, "segregation_energy_eV": {"r2SCAN": 0.145, "HSE06": 0.141, "PBEsol": 0.134}, "r2SCAN": {"without_the_guest": {"stacking": "cubic", "neighbours_ang": "3 C at 1.883, 1 C at 1.888"}, "neighbours_ang": "3 C at 2.136, 1 C at 2.141", "move_off_the_site_ang": 0.0, "bader_charge_e": 1.3, "gap_on_a_mesh_that_misses_the_band_edges_eV": 2.3}}, {"height_ang": -2.21, "segregation_energy_eV": {"r2SCAN": 0.07, "HSE06": 0.064, "PBEsol": 0.063}, "r2SCAN": {"without_the_guest": {"stacking": "cubic", "neighbours_ang": "3 C at 1.883, 1 C at 1.888"}, "neighbours_ang": "3 C at 2.136, 1 C at 2.143", "move_off_the_site_ang": 0.0, "bader_charge_e": 1.3, "gap_on_a_mesh_that_misses_the_band_edges_eV": 2.32}}, {"height_ang": 2.82, "segregation_energy_eV": {"r2SCAN": 0.14}, "r2SCAN": {"without_the_guest": {"stacking": "hexagonal", "neighbours_ang": "3 C at 1.885, 1 C at 1.893"}, "neighbours_ang": "4 C at 2.139", "move_off_the_site_ang": 0.0, "bader_charge_e": 1.3, "gap_on_a_mesh_that_misses_the_band_edges_eV": 2.35}}, {"height_ang": -4.72, "segregation_energy_eV": {"r2SCAN": 0.075}, "r2SCAN": {"without_the_guest": {"stacking": "cubic", "neighbours_ang": "3 C at 1.882, 1 C at 1.888"}, "neighbours_ang": "4 C at 2.135", "move_off_the_site_ang": 0.02, "bader_charge_e": 1.4, "gap_on_a_mesh_that_misses_the_band_edges_eV": 2.38}}, {"height_ang": -9.76, "segregation_energy_eV": {"r2SCAN": 0.087}, "r2SCAN": {"without_the_guest": {"stacking": "cubic", "neighbours_ang": "3 C at 1.882, 1 C at 1.887"}, "neighbours_ang": "4 C at 2.134", "move_off_the_site_ang": 0.01, "bader_charge_e": 1.4, "gap_on_a_mesh_that_misses_the_band_edges_eV": 2.52}}, {"height_ang": 10.38, "role": "the reference", "stands_at_eV": 0.068, "r2SCAN": {"without_the_guest": {"stacking": "hexagonal", "neighbours_ang": "3 C at 1.885, 1 C at 1.893"}, "neighbours_ang": "3 C at 2.138, 1 C at 2.145", "move_off_the_site_ang": 0.0, "bader_charge_e": 1.3, "gap_on_a_mesh_that_misses_the_band_edges_eV": 2.62}}], "clean_fault_r2SCAN": {"energy_mJ_per_m2": 15.2, "expansion_along_the_normal_ang": -0.001, "volume_for_each_site_ang3": 10.31}, "perfect_crystal_r2SCAN": {"space_group": "P6_3mc (186)", "unstrained_cell_to_which_the_indices_refer": {"a_ang": 3.076, "b_ang": 3.076, "c_ang": 10.071, "alpha": 90.0, "beta": 90.0, "gamma": 120.0}, "bulk_modulus_at_fixed_shape_and_sites_GPa": 228, "unstrained_gap_on_its_own_denser_mesh_eV": 2.61}, "structures_r2SCAN": {"about": "The atoms are those nearest the guest, in Å from it, with z along the fault's normal.", "cell_ang": [[9.228, -5.328, 0.0], [0.0, 10.655, 0.0], [0.0, 0.0, 22.658]], "at_a_height_of_0.31_ang": ["Bi 0.000 0.000 0.000", "C -1.743 -1.006 -0.713", "C 0.000 2.013 -0.713", "C 1.744 -1.006 -0.713", "C 0.000 0.001 2.141", "Si 1.572 2.728 0.003", "Si 3.148 -0.002 0.003", "Si -1.576 -2.725 0.003", "Si 1.577 -2.724 0.003", "Si -3.148 -0.002 0.003", "Si -1.571 2.728 0.003", "Si -1.575 -0.909 -2.584", "Si 0.000 1.820 -2.584", "Si 1.576 -0.909 -2.584", "Si 1.576 0.910 2.590", "Si 0.000 -1.819 2.590", "Si -1.575 0.910 2.590"], "at_the_reference": ["Bi 0.000 0.000 0.000", "C -1.742 -1.005 -0.726", "C 1.742 -1.005 -0.726", "C 0.000 2.012 -0.725", "C 0.000 0.001 2.145", "Si -1.580 -2.721 -0.003", "Si 1.567 2.729 -0.003", "Si 3.147 -0.007 -0.003", "Si 1.580 -2.721 -0.003", "Si -3.147 -0.007 -0.003", "Si -1.566 2.729 -0.003", "Si -1.577 -0.910 2.588", "Si 1.577 -0.910 2.588", "Si 0.000 1.822 2.588", "Si -1.575 -0.909 -2.595", "Si 1.575 -0.909 -2.595", "Si 0.000 1.819 -2.595"]}, "run_times": ["r²SCAN relaxation of the perfect crystal, in VASP (8 atoms): 614 s on 16 vCPUs (AMD EPYC).", "r²SCAN relaxation of a fault, with single points of it and of the perfect crystal, in VASP, 2 runs (18 to 42 atoms): 239 to 619 s each on 32 vCPUs (AMD EPYC, Intel Xeon).", "a search of a guest's sites and forms on the learned potential PET-MAD (216 atoms): 107 s on 16 vCPUs (AMD EPYC).", "r²SCAN runs of the wide cell without a guest, in VASP, 2 runs (216 atoms): 472 to 3,154 s each on 32 vCPUs (AMD EPYC).", "r²SCAN relaxation and single point of a guest at one site, in VASP, 6 runs (216 atoms): 1,896 to 3,155 s each on 32 vCPUs (AMD EPYC, Intel Xeon).", "HSE06 single points on r²SCAN's structures, in VASP, 3 runs (216 atoms): 1,245 to 1,688 s each on 32 vCPUs (AMD EPYC, Intel Xeon).", "PBEsol search for the perfect crystal's volume, in VASP (8 atoms): 41 s on 16 vCPUs (AMD EPYC).", "PBEsol single points on r²SCAN's structures, in VASP, 3 runs (216 atoms): 236 to 535 s each on 32 vCPUs (AMD EPYC)."]}